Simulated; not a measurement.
{"material": "P3₁21 Te(10-10) on P-3m1 CaMg₂Sb₂(10-11)", "family": "junctions of semiconductors and insulators", "design": {"substrate": "CaMg2Sb2", "film": "Te", "fit": 1}, "method": "One abrupt interface between two stoichiometric slabs in vacuum, at 0 K, with the film strained to the substrate. Indices are on the axes of each space group's standard setting. Each crystal was relaxed beforehand in r²SCAN+rVV10 in VASP. The learned potential PET-MAD ranked its faces and endings, and with D3 chose the arrangement, and but for magnetic metals and some other magnets set the film's thinning and inner displacements and each slab's far face, which DFT holds as they are. r²SCAN+rVV10 in our DFT code (PAW, 480 eV, dipole correction) relaxed up to 6 Å on each side of the interface, and the same atoms of each slab alone, for up to three pairs of endings. The values are those of the pair with the highest work of separation less the cost of its two cuts, which is the potential's less what the bare slabs gain in DFT. Band edges are those of the unstrained bulk crystals in HSE06, plus any spin–orbit shift from r²SCAN in VASP, lined up by the atoms' potentials in each slab's middle, and followed to the interface along any field there.", "check_against_measurements": {"summary": "The valence offsets were compared with published measurements on 103 pairs, whatever face was measured, and the conduction offsets on 40, many of them derived from measured gaps. They were 0.91 and 0.93 eV off (root mean square). Half of the valence offsets were within 0.38 eV, but 19 missed by over 1 eV, and the worst by 3.9 eV. Sorted afterwards, those with a face that is said to be made neutral by a partly filled plane, or with a warning of a field, did no better than predicting no change, and those with a gap of over 6 eV were about 1.2 eV off. The work and the dipole are unchecked. About a fifth of the library was added after this comparison: most of its magnets, ordered alloys and semimetals, every crystal of over 24 atoms, and those with Pr, Nd or a noble gas.", "properties": {"valence offset": {"bar": "missed, with a mean error in a change of 0.92 eV, against a bar of 0.35 and 1.76 for predicting no change", "least_change_taken_as_resolved": "0.95 eV"}, "conduction offset": {"bar": "missed, with a mean error in a change of 0.70 eV, against a bar of 0.35 and 1.42 for predicting no change", "least_change_taken_as_resolved": "0.95 eV"}}}, "warnings": ["Nothing tests how far the two crystals would react in time, or whether this interface could be grown. Other faces, endings or oxygen contents can give very different values."], "caution": "Some of these results are doubtful; see the notes after them.", "substrate": {"formula": "CaMg2Sb2", "space_group": "P-3m1", "lattice_lengths_A": [4.652, 4.652, 7.538], "face": "(10-11)", "cells_in_the_ending": 1, "outer_planes_before_relaxing": "Mg, Sb at 0.7 Å, Ca at 1.1 Å, Sb at 1.4 Å", "on_the_relaxed_bare_face": "each element's outermost atom lies at a depth of 0.0 Å for Mg, 0.3 Å for Sb and 0.8 Å for Ca", "hse06_gap_eV": 1.17, "r2scan_rvv10_gap_without_spin_orbit_coupling_eV": 1.15, "spin_orbit_coupling_included": true, "bare_ionisation_energy_eV": 3.85, "bare_electron_affinity_eV": 2.68}, "film": {"formula": "Te", "space_group": "P3_121", "lattice_lengths_A": [4.467, 4.467, 5.95], "face": "(10-10)", "cells_in_the_ending": 1, "outer_planes_before_relaxing": "Te, Te at 1.0 Å, Te at 2.1 Å", "note": "The lattice lengths are the unstrained crystal's, and the bare levels the strained film's.", "hse06_gap_eV": 0.41, "r2scan_rvv10_gap_without_spin_orbit_coupling_eV": 0.34, "spin_orbit_coupling_included": true, "bare_ionisation_energy_eV": 4.79, "bare_electron_affinity_eV": 4.38}, "fit": "6 cells of Te(10-10) on 4 of CaMg₂Sb₂(10-11), with [1-210] along [2-1-1-3], in 159.0 Å² and 248 atoms; the film is strained by +1.3% and −1.6% in the plane and +0.1% along its normal", "values": {"valence_offset_eV": -0.33, "conduction_offset_eV": -1.09, "work_of_separation_J_per_m2": 0.42, "shortest_distance_across_A": 2.85, "interface_dipole_eV": 0.61, "alignment": "staggered (type II), with the lower conduction edge in Te and the higher valence edge in CaMg₂Sb₂"}, "standard_errors": {"valence_offset_eV": 0.2, "conduction_offset_eV": 0.2, "interface_dipole_eV": 0.2}, "definitions": {"valence_offset_eV": "The film's valence edge less the substrate's.", "conduction_offset_eV": "The film's conduction edge less the substrate's.", "work_of_separation_J_per_m2": "The energy to part the interface into two relaxed slabs, with the film still strained.", "shortest_distance_across_A": "The shortest distance between an atom of the substrate and one of the film.", "interface_dipole_eV": "How far joining raises the film's levels against the substrate's, from where a common vacuum level puts them.", "standard_errors": "Rough allowances for tied endings, a field in a slab, charge in r²SCAN's bands or a semimetal's gap on the k-mesh. They aren't statistical, and leave out the method's own error."}, "search": ["the learned potential PET-MAD, with D3's dispersion, relaxed 32 placings, and has a work of separation of 0.49 J/m² for this one", "CaMg₂Sb₂ ends, before relaxing and in one cell of its face, in Mg, Sb at 0.7 Å, Ca at 1.1 Å, Sb at 1.4 Å", "Te ends, before relaxing and in one cell of its face, in Te, Te at 1.0 Å, Te at 2.1 Å", "Te is chiral, and the search may have laid it in either hand"], "other_endings": [], "bonding": "shortest distance across 2.85 Å (Te–Mg, the film's atom first); contacts within 1.17 times their covalent radii and 0.7 Å of both atoms' shortest: Te–Mg 3.1 per nm² at 2.85–3.26 Å, Te–Sb 1.3 per nm² at 3.03–3.07 Å, Te–Ca 1.9 per nm² at 3.29–3.67 Å", "structure": {"cell_A": [[2.326, 8.547, 0.0], [-16.281, 8.547, 0.0], [0.0, 0.0, 60.48]], "symbols": "Mg Sb Ca Sb Mg Mg Sb Ca Sb Mg Mg Sb Ca Sb Mg Mg Sb Ca Sb Mg Mg Sb Ca Sb Mg Mg Sb Ca Sb Mg Mg Sb Ca Sb Mg Mg Sb Ca Sb Mg Mg Sb Ca Sb Mg Mg Sb Ca Sb Mg Mg Sb Ca Sb Mg Mg Sb Ca Sb Mg Mg Sb Ca Sb Mg Mg Sb Ca Sb Mg Mg Sb Ca Sb Mg Mg Sb Ca Sb Mg Mg Sb Ca Sb Mg Mg Sb Ca Sb Mg Mg Sb Ca Sb Mg Mg Sb Ca Sb Mg Mg Sb Ca Sb Mg Mg Sb Ca Sb Mg Mg Sb Ca Sb Mg Mg Sb Ca Sb Mg Mg Sb Ca Sb Mg Mg Sb Ca Sb Mg Mg Sb Ca Sb Mg Mg Sb Ca Sb Mg Te Te Te Te Te Te Te Te Te Te Te Te Te Te Te Te Te Te Te Te Te Te Te Te Te Te Te Te Te Te Te Te Te Te Te Te Te Te Te Te Te Te Te Te Te Te Te Te Te Te Te Te Te Te Te Te Te Te Te Te Te Te Te Te Te Te Te Te Te Te Te Te Te Te Te Te Te Te Te Te Te Te Te Te Te Te Te Te Te Te Te Te Te Te Te Te Te Te Te Te Te Te Te Te Te Te Te Te", "substrate_atoms": 140, "positions_from_the_learned_potential_A": [[-11.63, 10.58, 6.92], [-9.3, 12.04, 7.29], [-11.63, 14.3, 7.76], [-11.63, 7.97, 7.86], [-9.3, 9.36, 8.73], [-9.3, 12.4, 10.13], [-11.63, 13.88, 10.9], [-11.63, 7.62, 11.17], [-9.3, 9.87, 11.52], [-11.63, 11.32, 12.26], [-11.63, 14.33, 13.7], [-11.63, 7.23, 14.45], [-9.3, 9.5, 14.76], [-11.63, 11.77, 15.07], [-9.3, 13.22, 15.82], [-11.63, 7.68, 17.25], [-9.3, 9.13, 18.0], [-11.63, 11.4, 18.31], [-9.3, 13.66, 18.62], [-11.63, 15.12, 19.37], [-9.3, 9.58, 20.8], [-11.63, 11.03, 21.55], [-9.3, 13.3, 21.86], [-11.63, 15.56, 22.17], [-11.63, 8.47, 22.92], [-11.63, 11.48, 24.36], [-9.31, 12.96, 25.05], [-11.61, 15.2, 25.42], [-11.63, 8.91, 25.74], [-9.3, 10.39, 26.44], [-9.28, 13.39, 27.9], [-11.68, 14.86, 28.65], [-11.6, 8.49, 29.15], [-9.28, 10.8, 29.19], [-11.56, 12.27, 30.05], [-6.98, 10.58, 6.92], [-4.65, 12.04, 7.29], [-9.3, 5.76, 7.76], [-6.98, 7.97, 7.86], [-4.65, 9.36, 8.73], [-6.98, 3.86, 10.13], [-9.3, 5.33, 10.9], [-6.98, 7.62, 11.17], [-4.65, 9.87, 11.52], [-6.98, 11.32, 12.26], [-9.3, 5.78, 13.7], [-6.98, 7.23, 14.45], [-4.65, 9.5, 14.76], [-6.98, 11.77, 15.07], [-6.98, 4.67, 15.82], [-6.98, 7.68, 17.25], [-4.65, 9.13, 18.0], [-6.98, 11.4, 18.31], [-6.98, 5.12, 18.62], [-9.3, 6.57, 19.37], [-4.65, 9.58, 20.8], [-6.98, 11.03, 21.55], [-6.98, 4.75, 21.86], [-9.3, 7.02, 22.17], [-6.98, 8.47, 22.92], [-6.98, 11.48, 24.36], [-6.99, 4.39, 25.06], [-9.3, 6.63, 25.51], [-6.97, 8.93, 25.7], [-4.65, 10.41, 26.5], [-6.98, 4.86, 27.93], [-9.31, 6.24, 28.8], [-6.96, 8.53, 28.92], [-4.58, 10.85, 29.3], [-7.0, 12.2, 30.07], [-0.0, 2.03, 6.92], [-13.96, 12.04, 7.29], [-0.0, 5.76, 7.76], [-13.96, 16.52, 7.86], [-13.96, 9.36, 8.73], [-13.95, 12.4, 10.13], [-0.0, 5.33, 10.9], [-13.95, 16.17, 11.17], [-13.96, 9.87, 11.52], [0.0, 2.77, 12.26], [-0.0, 5.78, 13.7], [-13.96, 15.78, 14.45], [-13.96, 9.5, 14.76], [-0.0, 3.22, 15.07], [-13.96, 13.22, 15.82], [-13.96, 16.23, 17.25], [-13.96, 9.13, 18.0], [-0.0, 2.85, 18.31], [-13.96, 13.66, 18.62], [0.0, 6.57, 19.37], [-13.96, 9.58, 20.8], [0.0, 2.48, 21.55], [-13.96, 13.3, 21.86], [-0.0, 7.02, 22.17], [-13.96, 17.01, 22.92], [-0.0, 2.93, 24.36], [-13.95, 12.94, 25.07], [0.01, 6.67, 25.32], [0.01, 0.36, 25.73], [-13.94, 10.36, 26.5], [-13.95, 13.36, 27.9], [-0.09, 6.27, 28.42], [2.24, 8.53, 29.08], [-14.0, 10.83, 29.3], [-0.04, 3.79, 29.9], [-2.33, 10.58, 6.92], [-2.33, 3.49, 7.29], [-4.65, 5.76, 7.76], [-2.33, 7.97, 7.86], [-0.0, 9.36, 8.73], [-2.32, 3.86, 10.13], [-4.65, 5.33, 10.9], [-2.33, 7.62, 11.17], [-2.33, 1.32, 11.52], [-4.65, 2.77, 12.26], [-4.65, 5.78, 13.7], [-2.33, 7.23, 14.45], [-0.0, 9.5, 14.76], [-4.65, 3.22, 15.07], [-2.33, 4.67, 15.82], [-2.33, 7.68, 17.25], [0.0, 9.13, 18.0], [-4.65, 2.85, 18.31], [-2.33, 5.12, 18.62], [-4.65, 6.57, 19.37], [-0.0, 9.58, 20.8], [-4.65, 2.48, 21.55], [-2.33, 4.75, 21.86], [-4.65, 7.02, 22.17], [-2.33, 8.47, 22.92], [-4.65, 2.93, 24.36], [-2.32, 4.4, 25.01], [-4.68, 6.65, 25.44], [-2.34, 8.91, 25.69], [-2.33, 1.81, 26.36], [-2.47, 4.84, 27.81], [-4.67, 6.34, 28.65], [-2.41, 8.56, 28.97], [-2.43, 2.28, 29.1], [-4.6, 3.9, 30.11], [-10.55, 7.98, 53.56], [-8.16, 9.08, 52.65], [-6.68, 6.89, 51.53], [-9.92, 9.86, 49.63], [-8.68, 6.75, 48.64], [-6.03, 8.84, 47.59], [-10.48, 7.67, 45.76], [-8.1, 8.89, 44.76], [-6.61, 6.7, 43.72], [-9.9, 9.8, 41.89], [-8.68, 6.75, 40.89], [-6.03, 8.84, 39.84], [-10.48, 7.67, 38.01], [-8.1, 8.89, 37.02], [-6.6, 6.7, 35.98], [-9.93, 9.94, 34.07], [-8.66, 7.04, 33.15], [-6.47, 8.78, 32.09], [-4.73, 6.56, 53.56], [-2.34, 7.66, 52.65], [-0.87, 5.46, 51.53], [-4.11, 8.44, 49.63], [-2.87, 5.32, 48.64], [-0.21, 7.41, 47.59], [-4.66, 6.24, 45.76], [-2.29, 7.46, 44.76], [-0.79, 5.28, 43.72], [-4.08, 8.38, 41.89], [-2.87, 5.32, 40.89], [-0.21, 7.41, 39.84], [-4.66, 6.24, 38.01], [-2.29, 7.46, 37.02], [-0.82, 5.29, 35.99], [-4.15, 7.83, 33.38], [-3.08, 4.73, 32.66], [0.45, 6.72, 31.35], [-9.39, 12.26, 53.56], [-7.0, 13.36, 52.65], [-5.52, 11.16, 51.53], [-8.76, 14.14, 49.63], [-7.52, 11.02, 48.64], [-7.19, 4.56, 47.59], [-9.32, 11.94, 45.76], [-6.94, 13.16, 44.76], [-5.45, 10.97, 43.72], [-8.73, 14.08, 41.89], [-7.52, 11.02, 40.89], [-7.19, 4.56, 39.84], [-9.32, 11.94, 38.01], [-6.94, 13.16, 37.02], [-5.44, 10.95, 35.98], [-8.8, 14.12, 34.02], [-7.7, 11.45, 33.11], [-7.29, 4.76, 32.09], [-3.57, 10.83, 53.56], [-3.51, 3.38, 52.65], [-2.03, 1.19, 51.53], [-5.27, 4.17, 49.63], [-1.71, 9.6, 48.64], [-1.38, 3.14, 47.59], [-3.5, 10.52, 45.76], [-3.45, 3.19, 44.76], [0.37, 9.55, 43.72], [-5.25, 4.11, 41.89], [-1.71, 9.6, 40.89], [-1.38, 3.14, 39.84], [-3.5, 10.52, 38.01], [-3.45, 3.19, 37.02], [0.39, 9.53, 35.96], [-5.41, 3.75, 34.01], [-1.75, 8.54, 32.16], [-1.24, 2.49, 32.12], [-0.08, 0.86, 53.56], [-13.97, 10.51, 52.65], [-12.5, 8.31, 51.53], [0.54, 2.74, 49.63], [-14.5, 8.17, 48.64], [-11.84, 10.26, 47.59], [-0.01, 0.54, 45.76], [-13.92, 10.31, 44.76], [-12.42, 8.12, 43.72], [0.57, 2.68, 41.89], [-14.5, 8.17, 40.89], [-11.84, 10.26, 39.84], [-0.01, 0.54, 38.01], [-13.92, 10.31, 37.02], [-12.41, 8.1, 35.95], [0.61, 2.59, 34.26], [-14.54, 8.1, 32.93], [-11.95, 10.2, 32.09], [1.08, 5.13, 53.56], [-12.81, 14.78, 52.65], [-11.33, 12.58, 51.53], [1.71, 7.02, 49.63], [-13.34, 12.45, 48.64], [-10.68, 14.54, 47.59], [1.15, 4.82, 45.76], [-12.75, 14.58, 44.76], [-11.26, 12.4, 43.72], [1.73, 6.95, 41.89], [-13.34, 12.45, 40.89], [-10.68, 14.54, 39.84], [1.15, 4.82, 38.01], [-12.75, 14.58, 37.02], [-11.33, 12.38, 36.02], [1.77, 6.85, 34.01], [-13.51, 12.6, 33.19], [-10.47, 14.66, 31.67]], "relaxed_positions_A": [[-11.63, 10.58, 6.92], [-9.3, 12.04, 7.29], [-11.63, 14.3, 7.76], [-11.63, 7.97, 7.86], [-9.3, 9.36, 8.73], [-9.3, 12.4, 10.13], [-11.63, 13.88, 10.9], [-11.63, 7.62, 11.17], [-9.3, 9.87, 11.52], [-11.63, 11.32, 12.26], [-11.63, 14.33, 13.7], [-11.63, 7.23, 14.45], [-9.3, 9.5, 14.76], [-11.63, 11.77, 15.07], [-9.3, 13.22, 15.82], [-11.63, 7.68, 17.25], [-9.3, 9.13, 18.0], [-11.63, 11.4, 18.31], [-9.3, 13.66, 18.62], [-11.63, 15.12, 19.37], [-9.3, 9.58, 20.8], [-11.63, 11.03, 21.55], [-9.3, 13.3, 21.86], [-11.63, 15.56, 22.17], [-11.63, 8.47, 22.92], [-11.63, 11.48, 24.36], [-9.31, 12.94, 25.09], [-11.61, 15.19, 25.37], [-11.62, 8.89, 25.74], [-9.3, 10.37, 26.46], [-9.23, 13.35, 27.92], [-11.67, 14.83, 28.67], [-11.59, 8.47, 29.04], [-9.28, 10.75, 29.24], [-11.58, 12.2, 30.01], [-6.98, 10.58, 6.92], [-4.65, 12.04, 7.29], [-9.3, 5.76, 7.76], [-6.98, 7.97, 7.86], [-4.65, 9.36, 8.73], [-6.98, 3.86, 10.13], [-9.3, 5.33, 10.9], [-6.98, 7.62, 11.17], [-4.65, 9.87, 11.52], [-6.98, 11.32, 12.26], [-9.3, 5.78, 13.7], [-6.98, 7.23, 14.45], [-4.65, 9.5, 14.76], [-6.98, 11.77, 15.07], [-6.98, 4.67, 15.82], [-6.98, 7.68, 17.25], [-4.65, 9.13, 18.0], [-6.98, 11.4, 18.31], [-6.98, 5.12, 18.62], [-9.3, 6.57, 19.37], [-4.65, 9.58, 20.8], [-6.98, 11.03, 21.55], [-6.98, 4.75, 21.86], [-9.3, 7.02, 22.17], [-6.98, 8.47, 22.92], [-6.98, 11.48, 24.36], [-6.98, 4.39, 25.08], [-9.29, 6.63, 25.48], [-6.97, 8.92, 25.72], [-4.64, 10.41, 26.49], [-6.98, 4.87, 27.92], [-9.3, 6.24, 28.89], [-6.93, 8.53, 28.92], [-4.6, 10.87, 29.3], [-7.0, 12.16, 30.07], [-0.0, 2.03, 6.92], [-13.96, 12.04, 7.29], [-0.0, 5.76, 7.76], [-13.96, 16.52, 7.86], [-13.96, 9.36, 8.73], [-13.95, 12.4, 10.13], [-0.0, 5.33, 10.9], [-13.95, 16.17, 11.17], [-13.96, 9.87, 11.52], [0.0, 2.77, 12.26], [0.0, 5.78, 13.7], [-13.96, 15.78, 14.45], [-13.96, 9.5, 14.76], [0.0, 3.22, 15.07], [-13.96, 13.22, 15.82], [-13.96, 16.23, 17.25], [-13.96, 9.13, 18.0], [0.0, 2.85, 18.31], [-13.96, 13.66, 18.62], [0.0, 6.57, 19.37], [-13.96, 9.58, 20.8], [0.0, 2.48, 21.55], [-13.96, 13.3, 21.86], [0.0, 7.02, 22.17], [-13.96, 17.01, 22.92], [0.0, 2.93, 24.36], [-13.96, 12.93, 25.14], [-0.01, 6.66, 25.35], [0.01, 0.34, 25.74], [-13.94, 10.33, 26.5], [-13.95, 13.3, 27.96], [-0.09, 6.21, 28.58], [2.21, 8.51, 29.01], [-14.0, 10.74, 29.33], [-0.09, 3.63, 29.83], [-2.33, 10.58, 6.92], [-2.33, 3.49, 7.29], [-4.65, 5.76, 7.76], [-2.33, 7.97, 7.86], [-0.0, 9.36, 8.73], [-2.32, 3.86, 10.13], [-4.65, 5.33, 10.9], [-2.33, 7.62, 11.17], [-2.33, 1.32, 11.52], [-4.65, 2.77, 12.26], [-4.65, 5.78, 13.7], [-2.33, 7.23, 14.45], [0.0, 9.5, 14.76], [-4.65, 3.22, 15.07], [-2.33, 4.67, 15.82], [-2.33, 7.68, 17.25], [0.0, 9.13, 18.0], [-4.65, 2.85, 18.31], [-2.33, 5.12, 18.62], [-4.65, 6.57, 19.37], [0.0, 9.58, 20.8], [-4.65, 2.48, 21.55], [-2.33, 4.75, 21.86], [-4.65, 7.02, 22.17], [-2.33, 8.47, 22.92], [-4.65, 2.93, 24.36], [-2.32, 4.39, 25.05], [-4.67, 6.64, 25.44], [-2.34, 8.9, 25.71], [-2.34, 1.8, 26.36], [-2.49, 4.82, 27.83], [-4.67, 6.33, 28.69], [-2.45, 8.57, 28.93], [-2.46, 2.23, 29.13], [-4.63, 3.89, 30.1], [-10.47, 7.97, 53.54], [-8.08, 9.07, 52.63], [-6.6, 6.88, 51.52], [-9.84, 9.86, 49.62], [-8.6, 6.74, 48.62], [-5.95, 8.83, 47.57], [-10.4, 7.66, 45.75], [-8.02, 8.88, 44.75], [-6.53, 6.69, 43.7], [-9.82, 9.8, 41.87], [-8.6, 6.74, 40.87], [-5.95, 8.83, 39.83], [-10.4, 7.66, 38.0], [-8.02, 8.88, 37.0], [-6.54, 6.67, 35.96], [-9.91, 9.94, 34.15], [-8.66, 6.98, 33.21], [-6.38, 8.78, 32.16], [-4.65, 6.55, 53.54], [-2.26, 7.65, 52.63], [-0.79, 5.45, 51.52], [-4.03, 8.43, 49.62], [-2.79, 5.32, 48.62], [-0.13, 7.4, 47.57], [-4.58, 6.23, 45.75], [-2.21, 7.45, 44.75], [-0.71, 5.27, 43.7], [-4.0, 8.37, 41.87], [-2.79, 5.32, 40.87], [-0.13, 7.4, 39.83], [-4.58, 6.23, 38.0], [-2.21, 7.45, 37.0], [-0.72, 5.26, 35.97], [-4.16, 8.0, 33.62], [-3.02, 4.88, 32.76], [0.01, 6.96, 31.52], [-9.3, 12.25, 53.54], [-6.91, 13.35, 52.63], [-5.44, 11.15, 51.52], [-8.68, 14.13, 49.62], [-7.44, 11.01, 48.62], [-7.11, 4.56, 47.57], [-9.23, 11.93, 45.75], [-6.86, 13.15, 44.75], [-5.36, 10.97, 43.7], [-8.65, 14.07, 41.87], [-7.44, 11.01, 40.87], [-7.11, 4.56, 39.83], [-9.23, 11.93, 38.0], [-6.86, 13.15, 37.0], [-5.38, 10.95, 35.97], [-8.79, 14.1, 34.01], [-7.68, 11.46, 33.21], [-7.24, 4.77, 32.04], [-3.49, 10.82, 53.54], [-3.43, 3.38, 52.63], [-1.95, 1.18, 51.52], [-5.19, 4.16, 49.62], [-1.62, 9.59, 48.62], [-1.29, 3.13, 47.57], [-3.42, 10.51, 45.75], [-3.37, 3.18, 44.75], [0.45, 9.54, 43.7], [-5.16, 4.1, 41.87], [-1.62, 9.59, 40.87], [-1.29, 3.13, 39.83], [-3.42, 10.51, 38.0], [-3.37, 3.18, 37.0], [0.45, 9.51, 35.97], [-5.37, 3.79, 33.99], [-1.91, 8.96, 32.2], [-1.28, 2.67, 32.24], [-0.0, 0.85, 53.54], [-13.89, 10.5, 52.63], [-12.42, 8.3, 51.52], [0.63, 2.73, 49.62], [-14.42, 8.17, 48.62], [-11.76, 10.25, 47.57], [0.07, 0.54, 45.75], [-13.84, 10.3, 44.75], [-12.34, 8.12, 43.7], [0.65, 2.67, 41.87], [-14.42, 8.17, 40.87], [-11.76, 10.25, 39.83], [0.07, 0.54, 38.0], [-13.84, 10.3, 37.0], [-12.34, 8.06, 35.95], [0.64, 2.61, 34.35], [-14.63, 8.11, 32.92], [-11.94, 10.29, 32.17], [1.16, 5.12, 53.54], [-12.73, 14.77, 52.63], [-11.25, 12.58, 51.52], [1.79, 7.01, 49.62], [-13.25, 12.44, 48.62], [-10.6, 14.53, 47.57], [1.23, 4.81, 45.75], [-12.67, 14.58, 44.75], [-11.18, 12.39, 43.7], [1.81, 6.95, 41.87], [-13.25, 12.44, 40.87], [-10.6, 14.53, 39.83], [1.23, 4.81, 38.0], [-12.67, 14.58, 37.0], [-11.22, 12.36, 35.98], [1.74, 6.85, 34.06], [-13.48, 12.58, 33.25], [-10.63, 14.72, 31.55]], "largest_force_eV_per_A": 0.04}, "notes_on_the_results": {"warnings": ["In r²SCAN's narrower gaps the two crystals' bands overlap, so charge that passes between them may make the offsets too small."]}, "run_times": ["structure search with the learned potential PET-MAD and D3 (248 atoms): 238 s on 16 vCPUs (AMD EPYC).", "r²SCAN+rVV10 potentials and edges of a bulk crystal in our DFT code, 2 runs (3 to 5 atoms): 4 to 6 s each on 16 vCPUs (AMD EPYC, Intel Xeon).", "HSE06 band edges of a bulk crystal in our DFT code, 2 runs (3 to 5 atoms): 7 s each on 16 vCPUs (AMD EPYC).", "r²SCAN+rVV10 relaxation of a slab in our DFT code (248 atoms): 1,790 s on 60 vCPUs (Intel Xeon).", "r²SCAN+rVV10 single point of a slab in our DFT code (248 atoms): 783 s on 60 vCPUs (Intel Xeon).", "r²SCAN+rVV10 relaxation of a slab in our DFT code, 2 runs (108 to 140 atoms): 229 to 287 s each on 16 vCPUs (Intel Xeon).", "r²SCAN+rVV10 single point of a slab in our DFT code, 2 runs (108 to 140 atoms): 193 to 330 s each on 16 vCPUs (Intel Xeon).", "r²SCAN+rVV10 relaxation of a slab in our DFT code, with no result as it stopped with an error, 2 runs: 714 to 847 s each on 16 vCPUs (Intel Xeon)."]}